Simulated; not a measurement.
{"property": "segregation of a dopant, solute or vacancy to a planar fault", "host": "GaSb", "host_structure": "zinc-blende", "fault": "coherent twin boundary on (1 1 1)", "guest": "Te on a site of Sb, at a charge of +1", "series": ["Guests on sites of Sb at the coherent twin boundary on (1 1 1) in zinc-blende GaSb"], "definition": "A segregation energy is that of the cell with the guest at a site, less that with it at the reference, 8.4 Å from the fault's middle. A negative one means that the fault binds the guest. The twin is a rotated one, which keeps the crystal's polarity. The cell has a uniform background of opposite charge, and no free carriers. The record is for this charge alone, which needn't be the stable one. The fault is polar: in r²SCAN an electron's potential energy steps by −0.009 eV across it, as the height rises towards the cation face. So a positive guest lies 0.009 eV higher anywhere above the fault, until free carriers screen the step. Its energies are shifted to count from the crystal on the other side, with the repeated cell's own field taken out. Every method takes r²SCAN's step, so they agree more than they otherwise would.", "method": "r²SCAN, with plane waves and PAW, in a fixed periodic cell of 240 sites, in which the faults lie 18 Å apart and the guest 15.0 Å from its images. The learned potential PET-MAD, which knows no charge, relaxed 20 starts, with the guest or its neighbours pushed off each site. r²SCAN relaxed every atom, from each ideal site, shaken and without symmetry. The plane waves faded out smoothly about a cutoff of 360 eV, with Gaussian smearing of 0.01 eV, and energies are taken to zero width. The k-mesh was 2×2×1, shifted off Γ. The DFT code's search for lower electronic states ran on each final structure, and included magnetic ones. HSE06 and PBEsol repeated the main sites as single points on r²SCAN's structures, at 300 and 300 eV. The structures were scaled by 0.997 for PBEsol, which brings the pure host to that functional's own volume. There is no spin–orbit coupling, and no vibration or temperature. Neighbours are listed out to 3.24 Å, or to 1.22 times the nearest one's distance if that is more.", "known_errors": "No segregation energy has been checked against a measurement. Wider or longer cells moved ten guests' energies by 0.003 eV (3%) on average, and at most by 0.019. A search with about three times the starts, and harder shakes, changed one of 32 cases drawn at random by over 0.01 eV: an interstitial H, by 0.08. None of those guests had a lone pair.", "segregation_energy_on_the_site_nearest_the_fault's_middle_eV": {"r2SCAN": -0.022, "HSE06": -0.017, "PBEsol": -0.022}, "agreement": "The methods agree on the sign. They span 0.005, or 25% of their mean size.", "sites": [{"height_ang": 1.34, "segregation_energy_eV": {"r2SCAN": -0.022, "HSE06": -0.017, "PBEsol": -0.022}, "r2SCAN": {"without_the_guest": {"stacking": "hexagonal", "neighbours_ang": "3 Ga at 2.656, 1 Ga at 2.672", "bader_charge_e": -0.38}, "neighbours_ang": "3 Ga at 2.763, 1 Ga at 2.784", "move_off_the_site_ang": 0.01, "bader_charge_e": -0.56, "gap_on_a_mesh_that_misses_the_band_edges_eV": 1.0}}, {"height_ang": -2.22, "segregation_energy_eV": {"r2SCAN": -0.013, "HSE06": -0.01, "PBEsol": -0.015}, "r2SCAN": {"without_the_guest": {"stacking": "cubic", "neighbours_ang": "4 Ga at 2.656", "bader_charge_e": -0.38}, "neighbours_ang": "4 Ga at 2.763", "move_off_the_site_ang": 0.0, "bader_charge_e": -0.56, "gap_on_a_mesh_that_misses_the_band_edges_eV": 0.98}}, {"height_ang": 4.88, "segregation_energy_eV": {"r2SCAN": 0.01}, "r2SCAN": {"without_the_guest": {"stacking": "cubic", "neighbours_ang": "4 Ga at 2.654", "bader_charge_e": -0.38}, "neighbours_ang": "1 Ga at 2.757, 3 Ga at 2.762", "move_off_the_site_ang": 0.0, "bader_charge_e": -0.55, "gap_on_a_mesh_that_misses_the_band_edges_eV": 1.01}}, {"height_ang": -5.76, "segregation_energy_eV": {"r2SCAN": -0.001}, "r2SCAN": {"without_the_guest": {"stacking": "cubic", "neighbours_ang": "4 Ga at 2.655", "bader_charge_e": -0.38}, "neighbours_ang": "4 Ga at 2.762", "move_off_the_site_ang": 0.0, "bader_charge_e": -0.55, "gap_on_a_mesh_that_misses_the_band_edges_eV": 1.02}}, {"height_ang": 8.42, "role": "the reference", "stands_at_eV": 0.008, "r2SCAN": {"without_the_guest": {"stacking": "cubic", "neighbours_ang": "4 Ga at 2.655", "bader_charge_e": -0.38}, "neighbours_ang": "4 Ga at 2.762", "move_off_the_site_ang": 0.0, "bader_charge_e": -0.55, "gap_on_a_mesh_that_misses_the_band_edges_eV": 1.01}}], "clean_fault_r2SCAN": {"energy_mJ_per_m2": 21.5, "expansion_along_the_normal_ang": 0.014, "volume_for_each_site_ang3": 28.85}, "perfect_crystal_r2SCAN": {"space_group": "F-43m (216)", "unstrained_cell_to_which_the_indices_refer": {"a_ang": 6.132, "b_ang": 6.132, "c_ang": 6.132, "alpha": 90.0, "beta": 90.0, "gamma": 90.0}, "bulk_modulus_at_fixed_shape_and_sites_GPa": 54, "unstrained_gap_eV": 0.42}, "structures_r2SCAN": {"about": "The atoms are those nearest the guest, in Å from it, with z along the fault's normal.", "cell_ang": [[13.009, -7.511, 0.0], [0.0, 15.021, 0.0], [0.0, 0.0, 35.433]], "at_a_height_of_1.34_ang": ["Te 0.000 0.000 0.000", "Ga 2.255 1.302 0.923", "Ga -2.255 1.303 0.922", "Ga 0.000 -2.606 0.923", "Ga 0.001 0.001 -2.784", "Sb -2.159 1.248 3.560", "Sb -4.348 -0.017 -0.016", "Sb 2.162 1.248 3.561", "Sb 2.160 3.775 -0.016", "Sb 4.349 -0.017 -0.015", "Sb -2.189 -3.757 -0.016", "Sb 0.002 -2.495 3.562", "Sb 2.191 -3.757 -0.016", "Sb -2.158 3.776 -0.016", "Sb 0.000 -2.526 -3.566", "Sb 2.189 1.265 -3.566", "Sb -2.188 1.264 -3.566"], "at_the_reference": ["Te 0.000 0.000 0.000", "Ga 2.253 1.301 0.925", "Ga -2.254 1.302 0.925", "Ga 0.000 0.000 -2.763", "Ga 0.000 -2.604 0.926", "Sb 2.161 3.775 -0.011", "Sb 4.349 -0.015 -0.011", "Sb -2.188 -3.758 -0.011", "Sb 2.189 -3.758 -0.011", "Sb -4.349 -0.015 -0.011", "Sb -2.161 3.775 -0.011", "Sb -2.188 -1.263 -3.542", "Sb 2.189 -1.263 -3.542", "Sb 0.000 2.527 -3.542", "Sb 2.160 1.248 3.566", "Sb 0.000 -2.494 3.566", "Sb -2.161 1.248 3.566"]}, "run_times": ["r²SCAN relaxation of the perfect crystal, in the DFT code (2 atoms): 9 s on 8 vCPUs (AMD EPYC).", "r²SCAN relaxation of a fault, with single points of it and of the perfect crystal, in the DFT code, 2 runs (20 to 40 atoms): 244 to 371 s each on 16 vCPUs (AMD EPYC, Intel Xeon).", "a search of a guest's sites and forms on the learned potential PET-MAD (240 atoms): 98 s on 16 vCPUs (Intel Xeon).", "r²SCAN runs of the wide cell without a guest, in the DFT code, 2 runs (240 atoms): 92 to 748 s each on 16 vCPUs (AMD EPYC 9755, Intel Xeon).", "r²SCAN relaxation and single point of a guest at one site, in the DFT code, 5 runs (240 atoms): 779 to 1,972 s each on 16 vCPUs (AMD EPYC, Intel Xeon).", "HSE06 single points on r²SCAN's structures, in the DFT code (240 atoms): 113 s on one H100.", "PBEsol search for the perfect crystal's volume, in the DFT code (2 atoms): 5 s on 8 vCPUs (AMD EPYC).", "PBEsol single points on r²SCAN's structures, in the DFT code, 3 runs (240 atoms): 851 to 1,921 s each on 16 vCPUs (Intel Xeon)."]}